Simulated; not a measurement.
{"material": "Pm-3m Ti₃AlN(111) on P-3m1 HfS₂(0001)", "family": "metals on semiconductors and insulators", "design": {"substrate": "HfS2", "film": "Ti3AlN", "fit": 1}, "method": "One abrupt interface between two stoichiometric slabs in vacuum, at 0 K, with the film strained to the substrate. Indices are on the axes of each space group's standard setting. Each crystal was relaxed beforehand in r²SCAN+rVV10 in VASP. The learned potential PET-MAD ranked its faces and endings, and with D3 chose the arrangement, and but for magnetic metals and some other magnets set the film's thinning and inner displacements and each slab's far face, which DFT holds as they are. r²SCAN+rVV10 in our DFT code (PAW, 480 eV, dipole correction) relaxed up to 6 Å on each side of the interface, and the same atoms of each slab alone, for up to three pairs of endings. The values are those of the pair with the highest work of separation less the cost of its two cuts, which is the potential's less what the bare slabs gain in DFT. Band edges are those of the unstrained bulk crystals in HSE06, plus any spin–orbit shift from r²SCAN in VASP, lined up by the atoms' potentials in each slab's middle, and followed to the interface along any field there.", "check_against_measurements": {"summary": "The barriers were compared with published measurements on 249 pairs, whatever face was measured and with a pair's two barriers related by its measured gap, and were 0.45 eV off for electrons and 0.53 for holes (root mean square), with the largest misses on wide gaps. Their differences between two substrates under one metal beat predicting none, though for electrons only narrowly without the gaps of over 5 eV, but those between two metals on one substrate didn't: they were 0.44 eV off against 0.38, though 70% of those measured at 0.2 eV or more had the right sign. The works were compared with those of 62 pairs, mostly from liquid drops on ceramics or glass and then raised by 28% (the median by which the solid metals' calculated surface energies exceed their liquids' measured surface tensions), and were 0.76 J/m² too high on average, most of all on nitrides, SiC and diamond, and their differences were worse than predicting none (1.04 against 0.54 J/m²). The dipole is unchecked. Where two metals' barriers were calculated to differ by 0.65 eV or more, the measured difference was typically a third of that, so a ranking of metals is the calculation's, and may not hold in real contacts. The 25 electron barriers that were calculated at 0.6 eV or less, with 1.5 eV or more for holes, were 0.5 eV too low on average. About a fifth of the library was added after this comparison: most of its magnets, ordered alloys and semimetals, every crystal of over 24 atoms, and those with Pr, Nd or a noble gas. Eleven electron barriers with those metals, seven of them Cr's, were then 0.77 eV off, or 0.43 without Cr on BN, which was 2.2 eV too low. Three more were stopped unfinished.", "properties": {"electron barrier": {"bar": "missed, with an error in a change of substrate of 0.63 eV, against a bar of 0.40 and 1.31 for predicting no change", "least_change_taken_as_resolved": "0.65 eV"}, "hole barrier": {"bar": "missed, with an error in a change of substrate of 0.80 eV, against a bar of 0.40 and 1.71 for predicting no change", "least_change_taken_as_resolved": "0.8 eV"}}, "failed": {"a barrier's change between two metals on one substrate": "an error of 0.44 eV, against a bar of 0.40 and 0.38 for predicting no change", "work of separation": "an error in a change of 1.04 J/m², against a bar of 0.45 and 0.54 for predicting no change"}}, "known_limit": "Against measurements of liquid metals on crystals with a gap, this method's works of separation did worse than predicting no change. They are those of ideal, clean faces, and can be many times the measured ones, above all on diamond, SiC and nitrides.", "warnings": ["Nothing tests how far the two crystals would react in time, or whether this interface could be grown. Other faces, endings or oxygen contents can give very different values."], "caution": "Some of these results are doubtful; see the notes after them.", "substrate": {"formula": "HfS2", "space_group": "P-3m1", "lattice_lengths_A": [3.63, 3.63, 5.885], "face": "(0001)", "cells_in_the_ending": 1, "outer_planes_before_relaxing": "S, Hf at 1.4 Å, S at 2.9 Å", "on_the_relaxed_bare_face": "each element's outermost atom lies at a depth of 0.0 Å for S and 1.4 Å for Hf", "hse06_gap_eV": 1.85, "r2scan_rvv10_gap_without_spin_orbit_coupling_eV": 1.33, "spin_orbit_coupling_included": true, "bare_ionisation_energy_eV": 6.81, "bare_electron_affinity_eV": 4.96}, "film": {"formula": "Ti3AlN", "space_group": "Pm-3m", "lattice_lengths_A": [4.11, 4.11, 4.11], "face": "(111)", "cells_in_the_ending": 1, "outer_planes_before_relaxing": "Ti₃Al, N at 1.2 Å, Ti₃Al at 2.4 Å", "on_the_relaxed_bare_face": "each element's outermost atom lies at a depth of 0.0 Å for Al, 0.2 Å for Ti and 1.4 Å for N", "note": "The lattice lengths are the unstrained crystal's, and the bare levels the strained film's.", "bare_work_function_eV": 4.48}, "fit": "3 cells of Ti₃AlN(111) on 7 of HfS₂(0001), with [1-21] along [5-4-10], in 79.9 Å² and 159 atoms; the film is strained by −4.6% and −4.6% in the plane and +4.6% along its normal", "values": {"electron_barrier_eV": 0.19, "hole_barrier_eV": 1.65, "work_of_separation_J_per_m2": 1.94, "shortest_distance_across_A": 2.35, "interface_dipole_eV": -0.67}, "standard_errors": {"electron_barrier_eV": 0.2, "hole_barrier_eV": 0.2, "interface_dipole_eV": 0.2}, "definitions": {"electron_barrier_eV": "The substrate's conduction edge less the Fermi level.", "hole_barrier_eV": "The Fermi level less the substrate's valence edge.", "work_of_separation_J_per_m2": "The energy to part the interface into two relaxed slabs, with the film still strained.", "shortest_distance_across_A": "The shortest distance between an atom of the substrate and one of the film.", "interface_dipole_eV": "How far joining raises the film's levels against the substrate's, from where a common vacuum level puts them.", "standard_errors": "Rough allowances for tied endings, a field in a slab, charge in r²SCAN's bands or a semimetal's gap on the k-mesh. They aren't statistical, and leave out the method's own error."}, "search": ["the learned potential PET-MAD, with D3's dispersion, relaxed 32 placings of 2 pairs of endings, and has a work of separation of 2.06 J/m² for this one", "HfS₂ ends, before relaxing and in one cell of its face, in S, Hf at 1.4 Å, S at 2.9 Å", "Ti₃AlN ends, before relaxing and in one cell of its face, in Ti₃Al, N at 1.2 Å, Ti₃Al at 2.4 Å"], "other_endings": ["in the same DFT with Ti₃AlN ending in N, Ti₃Al at 1.2 Å, N at 2.4 Å, which ranks 1.61 J/m² behind: electron barrier 0.24 eV, hole barrier 1.61 eV, dipole −0.07 eV and work of separation 0.35 J/m², with a bare work function of 5.13 eV for Ti₃AlN and Ti–S nearest across (its joined cell's furthest atom, of Ti, moved 1.14 Å; less sure, for charge in r²SCAN's own bands)"], "bonding": "shortest distance across 2.35 Å (Ti–S, the film's atom first); contacts within 1.17 times their covalent radii and 0.7 Å of both atoms' shortest: Ti–S 22.5 per nm² at 2.35–2.74 Å", "structure": {"cell_A": [[-1.815, 9.431, 0.0], [-7.26, -6.287, 0.0], [0.0, 0.0, 48.0]], "symbols": "S Hf S S Hf S S Hf S S Hf S S Hf S S Hf S S Hf S S Hf S S Hf S S Hf S S Hf S S Hf S S Hf S S Hf S S Hf S S Hf S S Hf S S Hf S S Hf S S Hf S S Hf S S Hf S S Hf S S Hf S S Hf S S Hf S S Hf S S Hf S N Ti Ti Ti Al N Ti Ti Ti Al N Ti Ti Ti Al N Ti Ti Ti Al N Ti Ti Ti Al N Ti Ti Ti Al N Ti Ti Ti Al N Ti Ti Ti Al N Ti Ti Ti Al N Ti Ti Ti Al N Ti Ti Ti Al N Ti Ti Ti Al N Ti Ti Ti Al N Ti Ti Ti Al N Ti Ti Ti Al", "substrate_atoms": 84, "positions_from_the_learned_potential_A": [[-3.63, -2.1, 7.26], [-5.45, -3.16, 8.69], [-5.45, -1.06, 10.13], [-3.63, -2.1, 13.14], [-5.44, -3.14, 14.57], [-5.44, -1.05, 16.01], [-3.63, -2.1, 19.02], [-5.44, -3.14, 20.46], [-5.44, -1.05, 21.9], [-3.85, -2.14, 25.11], [-5.44, -3.14, 26.99], [-5.65, -0.65, 27.83], [-5.45, 1.04, 7.26], [-7.27, -0.01, 8.69], [-7.26, 2.09, 10.13], [-5.44, 1.05, 13.14], [-7.26, 0.0, 14.57], [-7.26, 2.1, 16.01], [-5.44, 1.05, 19.02], [-7.26, 0.0, 20.46], [-7.26, 2.1, 21.9], [-5.38, 1.12, 24.81], [-7.3, 0.07, 25.98], [-7.43, 2.1, 27.63], [-1.82, 1.04, 7.26], [-3.64, -0.01, 8.69], [-3.63, 2.09, 10.13], [-1.81, 1.05, 13.14], [-3.63, 0.0, 14.57], [-3.63, 2.1, 16.01], [-1.81, 1.05, 19.02], [-3.63, 0.0, 20.46], [-3.63, 2.1, 21.9], [-1.91, 1.08, 24.8], [-3.65, 0.02, 26.3], [-3.63, 2.11, 27.75], [-3.63, 4.18, 7.26], [-5.45, 3.13, 8.69], [-5.45, 5.23, 10.13], [-3.63, 4.19, 13.14], [-5.44, 3.14, 14.57], [-5.44, 5.24, 16.01], [-3.63, 4.19, 19.02], [-5.44, 3.14, 20.46], [-5.44, 5.24, 21.9], [-3.62, 4.11, 24.8], [-5.44, 3.15, 26.3], [-5.02, 5.22, 27.83], [-7.26, 4.18, 7.26], [-1.82, 9.42, 8.69], [-7.26, -4.2, 10.13], [-7.26, 4.19, 13.14], [0.0, 0.0, 14.57], [-7.26, -4.19, 16.01], [-7.26, 4.19, 19.02], [0.0, 0.0, 20.46], [-7.26, -4.19, 21.9], [-7.21, 4.41, 25.11], [-1.86, 9.38, 25.98], [-7.51, -4.55, 27.83], [-7.26, -2.1, 7.26], [-1.82, 3.13, 8.69], [-1.82, 5.23, 10.13], [-7.26, -2.1, 13.14], [-1.81, 3.14, 14.57], [-1.81, 5.24, 16.01], [-7.26, -2.1, 19.02], [-1.81, 3.14, 20.46], [-1.81, 5.24, 21.9], [-7.11, -2.24, 25.1], [-1.83, 3.13, 26.28], [-1.74, 5.38, 27.63], [-1.82, 7.33, 7.26], [-3.64, 6.27, 8.69], [-1.82, -1.06, 10.13], [-1.81, 7.33, 13.14], [-3.63, 6.29, 14.57], [-1.81, -1.05, 16.01], [-1.81, 7.33, 19.02], [-3.63, 6.29, 20.46], [-1.81, -1.05, 21.9], [-1.82, 7.34, 24.55], [-3.57, 6.29, 25.98], [-1.74, -1.19, 27.63], [-6.67, 3.15, 40.74], [-2.44, 3.15, 39.75], [-3.34, 0.53, 39.75], [-5.15, 2.62, 39.75], [-6.06, 0.0, 39.52], [-3.64, 2.1, 38.46], [-4.85, 1.05, 37.19], [-3.94, 3.66, 37.18], [-7.58, 0.53, 37.19], [-6.67, 3.14, 37.17], [-6.06, 0.0, 35.95], [-7.3, -1.05, 34.74], [-6.36, 1.52, 34.66], [-4.51, -0.53, 34.75], [-3.64, 2.1, 34.71], [-6.68, 3.08, 33.48], [-2.4, 3.11, 32.21], [-3.4, 0.52, 32.2], [-5.14, 2.67, 32.21], [-6.08, 0.03, 32.25], [-3.64, 2.1, 30.94], [-4.85, 1.09, 29.59], [-3.91, 3.66, 29.61], [-7.62, 0.46, 29.41], [-6.65, 3.21, 30.0], [-1.22, 4.19, 40.74], [-4.25, -2.09, 39.75], [-6.97, 4.72, 39.75], [-6.97, -2.62, 39.75], [-0.62, 1.05, 39.52], [-5.46, -3.14, 38.46], [-6.66, -4.19, 37.19], [-5.76, -1.58, 37.18], [-2.13, 1.57, 37.19], [-1.22, 4.19, 37.17], [-0.62, 1.05, 35.95], [-1.79, 0.04, 34.67], [-0.94, 2.66, 34.75], [-8.17, 3.65, 34.73], [-5.46, -3.14, 34.79], [-1.28, 4.24, 33.48], [-4.26, -2.08, 32.39], [-6.96, 4.73, 32.4], [-6.97, -2.63, 32.4], [-0.63, 1.03, 32.25], [-5.46, -3.14, 31.19], [-6.66, -4.2, 30.0], [-5.78, -1.56, 30.0], [-2.15, 1.55, 29.61], [-1.18, 4.15, 30.0], [-3.04, -1.05, 40.74], [-7.88, 2.1, 39.75], [-1.52, 5.77, 39.75], [-3.34, 7.86, 39.75], [-4.25, 5.24, 39.52], [-1.83, 7.34, 38.46], [-3.04, 6.29, 37.19], [-2.13, 8.9, 37.18], [-5.76, 5.76, 37.19], [-3.04, -1.05, 37.17], [-4.25, 5.24, 35.95], [-5.48, 4.16, 34.75], [-4.54, 6.83, 34.73], [-2.79, 4.73, 34.67], [-1.83, 7.34, 34.67], [-2.98, -1.02, 33.47], [-7.9, 2.12, 32.1], [-1.51, 5.78, 32.11], [-3.35, 7.85, 32.1], [-4.22, 5.24, 32.25], [-1.83, 7.34, 30.78], [-3.07, 6.38, 29.4], [-2.03, 8.9, 29.4], [-5.74, 5.79, 30.0], [-3.09, -1.06, 29.99]], "relaxed_positions_A": [[-3.63, -2.1, 7.26], [-5.45, -3.16, 8.69], [-5.45, -1.06, 10.13], [-3.63, -2.1, 13.14], [-5.44, -3.14, 14.57], [-5.44, -1.05, 16.01], [-3.63, -2.1, 19.02], [-5.44, -3.14, 20.46], [-5.44, -1.05, 21.9], [-3.86, -2.1, 25.12], [-5.44, -3.13, 27.03], [-5.72, -0.65, 27.85], [-5.45, 1.04, 7.26], [-7.27, -0.01, 8.69], [-7.26, 2.09, 10.13], [-5.44, 1.05, 13.14], [-7.26, 0.0, 14.57], [-7.26, 2.1, 16.01], [-5.44, 1.05, 19.02], [-7.26, 0.0, 20.46], [-7.26, 2.1, 21.9], [-5.37, 1.13, 24.89], [-7.3, 0.01, 25.95], [-7.47, 2.08, 27.59], [-1.82, 1.04, 7.26], [-3.64, -0.01, 8.69], [-3.63, 2.09, 10.13], [-1.81, 1.05, 13.14], [-3.63, 0.0, 14.57], [-3.63, 2.1, 16.01], [-1.81, 1.05, 19.02], [-3.63, 0.0, 20.46], [-3.63, 2.1, 21.9], [-1.93, 1.06, 24.88], [-3.67, 0.03, 26.46], [-3.62, 2.13, 27.82], [-3.63, 4.18, 7.26], [-5.45, 3.13, 8.69], [-5.45, 5.23, 10.13], [-3.63, 4.19, 13.14], [-5.44, 3.14, 14.57], [-5.44, 5.24, 16.01], [-3.63, 4.19, 19.02], [-5.44, 3.14, 20.46], [-5.44, 5.24, 21.9], [-3.6, 4.09, 24.86], [-5.41, 3.16, 26.42], [-4.99, 5.27, 27.85], [-7.26, 4.18, 7.26], [-1.82, 9.42, 8.69], [-7.26, -4.2, 10.13], [-7.26, 4.19, 13.14], [0.0, 0.0, 14.57], [-7.26, -4.19, 16.01], [-7.26, 4.19, 19.02], [0.0, 0.0, 20.46], [-7.26, -4.19, 21.9], [-7.15, 4.4, 25.11], [-1.79, 9.41, 25.94], [-7.48, -4.59, 27.84], [-7.26, -2.1, 7.26], [-1.82, 3.13, 8.69], [-1.82, 5.23, 10.13], [-7.26, -2.1, 13.14], [-1.81, 3.14, 14.57], [-1.81, 5.24, 16.01], [-7.26, -2.1, 19.02], [-1.81, 3.14, 20.46], [-1.81, 5.24, 21.9], [-7.13, -2.28, 25.1], [-1.82, 3.11, 26.38], [-1.73, 5.42, 27.59], [-1.82, 7.33, 7.26], [-3.64, 6.27, 8.69], [-1.82, -1.06, 10.13], [-1.81, 7.33, 13.14], [-3.63, 6.29, 14.57], [-1.81, -1.05, 16.01], [-1.81, 7.33, 19.02], [-3.63, 6.29, 20.46], [-1.81, -1.05, 21.9], [-1.82, 7.34, 24.52], [-3.62, 6.32, 25.95], [-1.68, -1.22, 27.59], [-6.68, 3.15, 40.81], [-2.44, 3.15, 39.82], [-3.35, 0.53, 39.82], [-5.16, 2.62, 39.82], [-6.07, 0.0, 39.59], [-3.65, 2.1, 38.53], [-4.86, 1.05, 37.26], [-3.95, 3.66, 37.25], [-7.59, 0.53, 37.26], [-6.68, 3.15, 37.24], [-6.07, 0.01, 36.02], [-7.3, -1.05, 34.78], [-6.36, 1.51, 34.71], [-4.51, -0.54, 34.81], [-3.65, 2.1, 34.75], [-6.68, 3.07, 33.5], [-2.4, 3.1, 32.24], [-3.4, 0.52, 32.23], [-5.13, 2.66, 32.25], [-6.08, 0.03, 32.24], [-3.64, 2.1, 30.96], [-4.86, 1.09, 29.62], [-3.91, 3.69, 29.65], [-7.63, 0.48, 29.42], [-6.64, 3.23, 30.0], [-1.23, 4.2, 40.81], [-4.26, -2.09, 39.82], [-6.98, 4.73, 39.82], [-6.97, -2.62, 39.82], [-0.63, 1.05, 39.59], [-5.47, -3.14, 38.53], [-6.67, -4.19, 37.26], [-5.77, -1.57, 37.25], [-2.14, 1.58, 37.26], [-1.23, 4.2, 37.24], [-0.63, 1.05, 36.02], [-1.78, 0.05, 34.7], [-0.94, 2.68, 34.81], [-8.17, 3.66, 34.78], [-5.46, -3.14, 34.84], [-1.29, 4.25, 33.5], [-4.28, -2.11, 32.47], [-6.96, 4.75, 32.46], [-6.95, -2.65, 32.47], [-0.63, 1.03, 32.24], [-5.46, -3.14, 31.22], [-6.65, -4.21, 30.0], [-5.78, -1.57, 30.01], [-2.14, 1.55, 29.64], [-1.17, 4.14, 30.01], [-3.05, -1.04, 40.81], [-7.89, 2.1, 39.82], [-1.53, 5.77, 39.82], [-3.34, 7.86, 39.82], [-4.26, 5.24, 39.59], [-1.84, 7.34, 38.53], [-3.04, 6.29, 37.26], [-2.14, 8.9, 37.25], [-5.77, 5.77, 37.26], [-3.05, -1.04, 37.24], [-4.26, 5.24, 36.02], [-5.5, 4.15, 34.81], [-4.54, 6.84, 34.79], [-2.8, 4.74, 34.72], [-1.83, 7.34, 34.73], [-2.97, -1.02, 33.5], [-7.89, 2.11, 32.13], [-1.51, 5.78, 32.14], [-3.35, 7.84, 32.12], [-4.22, 5.25, 32.25], [-1.82, 7.34, 30.79], [-3.04, 6.38, 29.42], [-2.03, 8.88, 29.42], [-5.74, 5.81, 30.01], [-3.11, -1.05, 29.99]], "largest_force_eV_per_A": 0.079}, "notes_on_the_results": {"warnings": ["The Fermi level has reached r²SCAN's own conduction band, whose carriers hold it back, so the barriers are less sure. The edges are read just behind the relaxed atoms."]}, "run_times": ["structure search with the learned potential PET-MAD and D3 (159 atoms): 237 s on 16 vCPUs (AMD EPYC).", "r²SCAN+rVV10 potentials and edges of a bulk crystal in our DFT code (3 atoms): 5 s on 16 vCPUs (AMD EPYC).", "HSE06 band edges of a bulk crystal in our DFT code (3 atoms): 8 s on 16 vCPUs (AMD EPYC).", "r²SCAN+rVV10 relaxation of a slab in our DFT code, 5 runs (75 to 159 atoms): 29 to 780 s each on 16 vCPUs (AMD EPYC, Intel Xeon).", "r²SCAN+rVV10 single point of a slab in our DFT code, 5 runs (75 to 159 atoms): 90 to 716 s each on 16 vCPUs (Intel Xeon)."]}